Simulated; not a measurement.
{"formula": "Fr3PaSe4", "space_group": "Cmmm", "property": "orbital make-up of the electronic states", "method": {"name": "r²SCAN+rVV10, with Löwdin's projections of the states", "program": "our DFT code", "known_error": "In our tests on 61 crystals, our DFT code and VASP agreed within 0.05 eV on a centre and 1 point on a share nine times in ten, but another choice of orbitals often changes a share by 10 to 60% of itself, and typically moves a centre by 0.1 eV, or by 0.3 for an early metal's d and 0.7 for a metal's p."}, "notes": ["Our DFT code projects the states on free atoms' orbitals, made orthogonal by Löwdin's method, and our own script averages over energy, so counts and shares are approximate.", "A shell's centre is the mean energy of the middle 80% of its filled states, over all its element's atoms, and its marks are the means around their 10% and 90% points. Its count includes its share of the bonds, so a formally empty shell has one too.", "Energies are from the valence-band top, and states are counted down to −12 eV, or −17 for Pa 6d and Se 4p. A shell may have gaps between its marks, so its centre is a mean and needn't be a level. Weight in a distant band can pull a mark far out, and the centre too.", "In reality the 5f states of Pa are much changed by spin–orbit coupling and by correlation, which are left out, so their figures are only a rough guide.", "The shares of the highest filled and the lowest empty state are means over any states that are degenerate with them. Those within 0.3 eV can differ, since a flatter band nearby can outweigh that state.", "The rest of the states lies in shells that aren't named, such as most elements' outer s, or in no orbital, as between the atoms. Most metals' empty p shells aren't projected on, so their neighbours' counts and shares take in part of that weight.", "The d shell of Pa is wide enough to take in part of the neighbours' states, so its weight in the filled states can be too high.", "These states are calculated without spin–orbit coupling, which would split Se 4p.", "The remaining notes are on the crystal's structure and ground state.", "Nearly all the compounds of Fr from which the hull is built are copies of like elements' compounds, so a missing competing phase is likelier than usual.", "Few compounds of Pa have been made, so a missing competing phase is likelier than usual.", "The gap in r²SCAN+rVV10 is typically 20 to 30% too narrow, by our tests.", "With spin–orbit coupling a gap in r²SCAN+rVV10 is usually too narrow, so it needn't be nearer the real one than the gap without."], "structure": {"cell": {"a": 10.163, "b": 14.333, "c": 4.441}, "sites": [["Fr", "2a", 0, 0, 0], ["Fr", "4f", 0.25, 0.25, 0.5], ["Pa", "2b", 0.5, 0, 0], ["Se", "4h", 0.3143, 0, 0.5], ["Se", "4i", 0, 0.3143, 0]], "relaxed_in": "r²SCAN+rVV10", "starting_structure": "a guess, made by putting other elements into another crystal's structure, with its cell estimated from like compounds, by learned potentials and a fit to DFT's volumes"}, "values": {"filled_shells": {"Pa 6d": {"electrons_per_atom": 2.7, "centre_eV": null, "lower_mark_eV": null, "upper_mark_eV": -1.3}, "Pa 5f": {"electrons_per_atom": 1.7, "centre_eV": -1.0, "lower_mark_eV": -2.3, "upper_mark_eV": -0.5}, "Se 4p": {"electrons_per_atom": 4.7, "centre_eV": -1.47, "lower_mark_eV": -2.7, "upper_mark_eV": -0.5}}, "shares_within_0.3_eV_of_the_valence_band_top_percent": {"Se 4p": 92, "Pa 5f": 2, "Pa 6d": 1, "the rest": 5}, "shares_within_0.3_eV_of_the_conduction_band_bottom_percent": {"Pa 5f": 95, "Se 4p": 2, "Pa 6d": 2, "the rest": 2}, "shares_of_the_highest_filled_state_percent": {"Se 4p": 94, "the rest": 5}, "shares_of_the_lowest_empty_state_percent": {"Pa 5f": 97, "Se 4p": 1, "the rest": 3}}, "ground_state": {"method": "r²SCAN+rVV10", "program": "our DFT code", "energy_above_hull_meV_per_atom": 0, "magnetic_order": "none"}, "notes_on_the_results": {"notes": ["Part of Pa 6d lies far down, among the s bands, which pull its lower mark down to −11.8 eV, and can pull its centre too, which comes out at −3.46 eV, so neither is given as a value."]}, "run_times": {"this_property": ["Our DFT code, r²SCAN+rVV10 single point with density of states (8 atoms, 54 k-points, 637-point k-mesh for the density of states): 38 s on 16 vCPUs (Intel Xeon)."]}}